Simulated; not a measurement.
{"property": "segregation of a dopant, solute or vacancy to a planar fault", "host": "GaP", "host_structure": "zinc-blende", "fault": "antiphase boundary on (1 1 0)", "guest": "O on a site of P, at a charge of +1", "series": ["Guests on sites of P at the antiphase boundary on (1 1 0) in zinc-blende GaP"], "definition": "A segregation energy is that of the cell with the guest at a site, less that with it at the reference, 8.7 Å from the fault's middle. A negative one means that the fault binds the guest. The two elements change places across the boundary, so that as built like atoms bond, as many of each. As the clean fault relaxed, its two sides moved 0.4 Å sideways from the ideal structure's. The cell has a uniform background of opposite charge, and no free carriers. The record is for this charge alone, which needn't be the stable one.", "method": "r²SCAN, with plane waves and PAW, in a fixed periodic cell of 216 sites, in which the faults lie 17 Å apart and the guest 10.9 Å from its images. The learned potential PET-MAD, which knows no charge, relaxed 20 starts, with the guest or its neighbours pushed off each site. r²SCAN relaxed every atom, from each ideal site and from a form off it, and from six pushes of the guest or a neighbour, shaken and without symmetry. The plane waves faded out smoothly about a cutoff of 540 eV, with Gaussian smearing of 0.01 eV, and energies are taken to zero width. The k-mesh was 2×2×1, shifted off Γ. The DFT code's search for lower electronic states ran on each final structure, and included magnetic ones. HSE06 and PBEsol repeated the main sites as single points on r²SCAN's structures, at 510 and 510 eV. The structures were scaled by 0.998 for PBEsol, which brings the pure host to that functional's own volume. There is no spin–orbit coupling, and no vibration or temperature. Neighbours are listed out to 2.88 Å, or to 1.22 times the nearest one's distance if that is more.", "known_errors": "No segregation energy has been checked against a measurement. Wider or longer cells moved ten guests' energies by 0.003 eV (3%) on average, and at most by 0.019. A search with about three times the starts, and harder shakes, changed one of 32 cases drawn at random by over 0.01 eV: an interstitial H, by 0.08. None of those guests had a lone pair.", "doubts": ["Some of these results are doubtful; see the notes after them."], "segregation_energy_on_the_site_nearest_the_fault's_middle_eV": {"r2SCAN": 0.321, "HSE06": 0.773, "PBEsol": 0.221}, "agreement": "The methods agree on the sign. They span 0.552, or 126% of their mean size.", "lowest_site_near_the_fault": {"height_ang": -2.93, "segregation_energy_eV": {"r2SCAN": -0.296, "HSE06": -0.299, "PBEsol": -0.288}}, "sites": [{"height_ang": -0.97, "segregation_energy_eV": {"r2SCAN": 0.321, "HSE06": 0.773, "PBEsol": 0.221}, "r2SCAN": {"without_the_guest": {"neighbours_ang": "1 P at 2.218, 2 Ga at 2.389, 1 Ga at 2.399", "bader_charge_e": -0.63}, "neighbours_ang": "1 Ga at 1.924, 2 Ga at 1.971", "move_off_the_site_ang": 0.82, "bader_charge_e": -1.29, "gap_on_a_mesh_that_misses_the_band_edges_eV": 0.04}}, {"height_ang": -2.93, "segregation_energy_eV": {"r2SCAN": -0.296, "HSE06": -0.299, "PBEsol": -0.288}, "r2SCAN": {"without_the_guest": {"neighbours_ang": "1 Ga at 2.346, 3 Ga at 2.356", "bader_charge_e": -0.92}, "neighbours_ang": "1 Ga at 1.989, 1 Ga at 2.001, 1 Ga at 2.019", "move_off_the_site_ang": 0.39, "bader_charge_e": -1.29, "gap_on_a_mesh_that_misses_the_band_edges_eV": 0.88}}, {"height_ang": -4.81, "segregation_energy_eV": {"r2SCAN": -0.001}, "r2SCAN": {"without_the_guest": {"neighbours_ang": "2 Ga at 2.361, 2 Ga at 2.373", "bader_charge_e": -0.92}, "neighbours_ang": "1 Ga at 2.013, 2 Ga at 2.023", "move_off_the_site_ang": 0.43, "bader_charge_e": -1.29, "gap_on_a_mesh_that_misses_the_band_edges_eV": 0.77}}, {"height_ang": -6.76, "segregation_energy_eV": {"r2SCAN": -0.13}, "r2SCAN": {"without_the_guest": {"neighbours_ang": "2 Ga at 2.354, 2 Ga at 2.360", "bader_charge_e": -0.92}, "neighbours_ang": "3 Ga at 2.013", "move_off_the_site_ang": 0.39, "bader_charge_e": -1.29, "gap_on_a_mesh_that_misses_the_band_edges_eV": 0.92}}, {"height_ang": 8.69, "role": "the reference", "stands_at_eV": 0.0, "r2SCAN": {"without_the_guest": {"neighbours_ang": "2 Ga at 2.361, 2 Ga at 2.368", "bader_charge_e": -0.92}, "neighbours_ang": "1 Ga at 2.013, 2 Ga at 2.026", "move_off_the_site_ang": 0.39, "bader_charge_e": -1.29, "gap_on_a_mesh_that_misses_the_band_edges_eV": 0.91}}], "clean_fault_r2SCAN": {"energy_mJ_per_m2": 581, "expansion_along_the_normal_ang": 0.022, "volume_for_each_site_ang3": 20.28}, "perfect_crystal_r2SCAN": {"space_group": "F-43m (216)", "unstrained_cell_to_which_the_indices_refer": {"a_ang": 5.452, "b_ang": 5.452, "c_ang": 5.452, "alpha": 90.0, "beta": 90.0, "gamma": 90.0}, "bulk_modulus_at_fixed_shape_and_sites_GPa": 88, "unstrained_gap_eV": 1.85}, "structures_r2SCAN": {"about": "The atoms are those nearest the guest, in Å from it, with z along the fault's normal.", "cell_ang": [[0.0, 10.904, 0.0], [-11.565, 0.0, 0.0], [0.0, 0.0, 34.74]], "at_a_height_of_-0.97_ang": ["O 0.000 0.000 0.000", "Ga 0.000 1.522 -1.178", "Ga -1.622 -0.899 0.668", "Ga 1.622 -0.899 0.668", "P 0.000 1.359 2.681", "P 0.000 0.342 -3.204", "P -1.921 -2.326 -1.222", "P 1.921 -2.326 -1.222", "P -1.872 3.033 -1.159", "P 1.872 3.033 -1.159", "Ga -1.928 -1.006 -3.169", "Ga 1.928 -1.006 -3.169", "P 3.766 0.343 0.750", "P -3.766 0.343 0.750", "Ga 0.000 -3.686 -1.208", "Ga -1.827 -2.453 2.583", "Ga 1.827 -2.452 2.583", "Ga -1.811 2.805 2.707", "Ga 1.812 2.805 2.707"], "at_the_reference": ["O 0.000 0.000 0.000", "Ga -1.468 1.378 0.000", "Ga 0.230 -1.045 -1.720", "Ga 0.230 -1.045 1.720", "Ga 2.580 1.805 0.000", "P -3.511 0.184 0.000", "P -1.630 -2.490 -1.887", "P -1.630 -2.489 1.887", "P -1.548 2.863 -1.869", "P -1.549 2.863 1.869", "P 2.185 -2.425 -1.855", "P 2.185 -2.425 1.855", "P 0.309 0.225 -3.759", "P 0.309 0.225 3.759", "P 2.250 2.966 -1.950", "P 2.251 2.965 1.950", "Ga -1.634 -3.880 0.000", "Ga -3.567 -1.153 -1.946", "Ga -3.567 -1.153 1.946", "P 4.230 0.196 0.000"]}, "notes_on_the_results": {"doubts": ["In HSE06 the DFT code warned of gap_may_close. That is a numerical caution on a cell with little or no gap, and not a finding.", "The two farthest sites differ by 0.130 eV, or 40% of the largest energy near the fault, so the reference is that uncertain.", "At some sites the cell has almost no gap, so a level is partly filled, and the guest needn't have the cell's charge."]}, "run_times": ["r²SCAN relaxation of the perfect crystal, in the DFT code (2 atoms): 7 s on 8 vCPUs (AMD EPYC).", "a search of a boundary's structures on the learned potential PET-MAD (36 atoms): 35 s on 16 vCPUs (Intel Xeon).", "r²SCAN relaxation of a fault, with single points of it and of the perfect crystal, in the DFT code (36 atoms): 195 s on 16 vCPUs (AMD EPYC).", "a search of a guest's sites and forms on the learned potential PET-MAD (216 atoms): 51 s on 16 vCPUs (Intel Xeon).", "r²SCAN runs of the wide cell without a guest, in the DFT code, 2 runs (216 atoms): 35 to 112 s each on 16 vCPUs (AMD EPYC, AMD EPYC 9755).", "r²SCAN relaxation and single point of a guest at one site, in the DFT code, 40 runs (216 atoms): 972 to 2,558 s each on 16 vCPUs (AMD EPYC 9755, Intel Xeon 6975P-C, Intel Xeon Platinum 8488C).", "HSE06 single points on r²SCAN's structures, in the DFT code (216 atoms): 174 s on one H100.", "PBEsol search for the perfect crystal's volume, in the DFT code (2 atoms): 5 s on 8 vCPUs (AMD EPYC).", "PBEsol single points on r²SCAN's structures, in the DFT code, 3 runs (216 atoms): 624 to 896 s each on 16 vCPUs (AMD EPYC 9755, Intel Xeon 6975P-C)."]}